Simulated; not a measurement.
{"material": "I4/mmm TiAl₃(112) on F-43m SiC(110)", "family": "metals on semiconductors and insulators", "design": {"substrate": "SiC", "film": "TiAl3", "fit": 1}, "method": "One abrupt interface between two stoichiometric slabs in vacuum, at 0 K, with the film strained to the substrate. Indices are on the axes of each space group's standard setting. Each crystal was relaxed beforehand in r²SCAN+rVV10 in VASP. The learned potential PET-MAD ranked its faces and endings, and with D3 chose the arrangement, and but for magnetic metals and some other magnets set the film's thinning and inner displacements and each slab's far face, which DFT holds as they are. r²SCAN+rVV10 in our DFT code (PAW, 480 eV, dipole correction) relaxed up to 6 Å on each side of the interface, and the same atoms of each slab alone, for up to three pairs of endings. The values are those of the pair with the highest work of separation less the cost of its two cuts, which is the potential's less what the bare slabs gain in DFT. Band edges are those of the unstrained bulk crystals in HSE06, plus any spin–orbit shift from r²SCAN in VASP, lined up by the atoms' potentials in each slab's middle, and followed to the interface along any field there.", "check_against_measurements": {"summary": "The barriers were compared with published measurements on 249 pairs, whatever face was measured and with a pair's two barriers related by its measured gap, and were 0.45 eV off for electrons and 0.53 for holes (root mean square), with the largest misses on wide gaps. Their differences between two substrates under one metal beat predicting none, though for electrons only narrowly without the gaps of over 5 eV, but those between two metals on one substrate didn't: they were 0.44 eV off against 0.38, though 70% of those measured at 0.2 eV or more had the right sign. The works were compared with those of 62 pairs, mostly from liquid drops on ceramics or glass and then raised by 28% (the median by which the solid metals' calculated surface energies exceed their liquids' measured surface tensions), and were 0.76 J/m² too high on average, most of all on nitrides, SiC and diamond, and their differences were worse than predicting none (1.04 against 0.54 J/m²). The dipole is unchecked. Where two metals' barriers were calculated to differ by 0.65 eV or more, the measured difference was typically a third of that, so a ranking of metals is the calculation's, and may not hold in real contacts. The 25 electron barriers that were calculated at 0.6 eV or less, with 1.5 eV or more for holes, were 0.5 eV too low on average. About a fifth of the library was added after this comparison: most of its magnets, ordered alloys and semimetals, every crystal of over 24 atoms, and those with Pr, Nd or a noble gas. Eleven electron barriers with those metals, seven of them Cr's, were then 0.77 eV off, or 0.43 without Cr on BN, which was 2.2 eV too low. Three more were stopped unfinished.", "properties": {"electron barrier": {"bar": "missed, with an error in a change of substrate of 0.63 eV, against a bar of 0.40 and 1.31 for predicting no change", "least_change_taken_as_resolved": "0.65 eV"}, "hole barrier": {"bar": "missed, with an error in a change of substrate of 0.80 eV, against a bar of 0.40 and 1.71 for predicting no change", "least_change_taken_as_resolved": "0.8 eV"}}, "failed": {"a barrier's change between two metals on one substrate": "an error of 0.44 eV, against a bar of 0.40 and 0.38 for predicting no change", "work of separation": "an error in a change of 1.04 J/m², against a bar of 0.45 and 0.54 for predicting no change"}}, "known_limit": "Against measurements of liquid metals on crystals with a gap, this method's works of separation did worse than predicting no change. They are those of ideal, clean faces, and can be many times the measured ones, above all on diamond, SiC and nitrides. Our DFT code often warns that a k-mesh, which is shifted off Γ, lacks the crystal's symmetry. For 107 bulk crystals with that warning, the HSE06 gaps were within 0.1 eV of VASP's. Its effect on the slabs is untested.", "warnings": ["Nothing tests how far the two crystals would react in time, or whether this interface could be grown. Other faces, endings or oxygen contents can give very different values."], "caution": "Some of these results are doubtful; see the notes after them.", "substrate": {"formula": "SiC", "space_group": "F-43m", "lattice_lengths_A": [4.35, 4.35, 4.35], "face": "(110)", "cells_in_the_ending": 1, "outer_planes_before_relaxing": "SiC, SiC at 1.5 Å", "on_the_relaxed_bare_face": "each element's outermost atom lies at a depth of 0.0 Å for C and 0.2 Å for Si", "hse06_gap_eV": 2.22, "r2scan_rvv10_gap_without_spin_orbit_coupling_eV": 1.68, "spin_orbit_coupling_included": false, "bare_ionisation_energy_eV": 6.71, "bare_electron_affinity_eV": 4.49}, "film": {"formula": "TiAl3", "space_group": "I4/mmm", "lattice_lengths_A": [3.816, 3.816, 8.548], "face": "(112)", "cells_in_the_ending": 1, "outer_planes_before_relaxing": "TiAl₃, TiAl₃ at 2.3 Å", "on_the_relaxed_bare_face": "each element's outermost atom lies at a depth of 0.0 Å for Al and 0.2 Å for Ti", "note": "The lattice lengths are the unstrained crystal's, and the bare levels the strained film's.", "bare_work_function_eV": 4.24}, "fit": "3 cells of TiAl₃(112) on 6 of SiC(110), with [1-10] along [1-1-2], in 80.3 Å² and 216 atoms; the film is strained by −0.6% and −1.3% in the plane and +0.3% along its normal", "values": {"electron_barrier_eV": 0.57, "hole_barrier_eV": 1.65, "work_of_separation_J_per_m2": 2.94, "shortest_distance_across_A": 2.04, "interface_dipole_eV": -0.82}, "standard_errors": {}, "definitions": {"electron_barrier_eV": "The substrate's conduction edge less the Fermi level.", "hole_barrier_eV": "The Fermi level less the substrate's valence edge.", "work_of_separation_J_per_m2": "The energy to part the interface into two relaxed slabs, with the film still strained.", "shortest_distance_across_A": "The shortest distance between an atom of the substrate and one of the film.", "interface_dipole_eV": "How far joining raises the film's levels against the substrate's, from where a common vacuum level puts them."}, "search": ["the learned potential PET-MAD, with D3's dispersion, relaxed 32 placings, and has a work of separation of 3.07 J/m² for this one", "SiC ends, before relaxing and in one cell of its face, in SiC, SiC at 1.5 Å", "TiAl₃ ends, before relaxing and in one cell of its face, in TiAl₃, TiAl₃ at 2.3 Å"], "other_endings": [], "bonding": "shortest distance across 2.04 Å (Al–C, the film's atom first); contacts within 1.17 times their covalent radii and 0.7 Å of both atoms' shortest: Al–C 6.2 per nm² at 2.04–2.23 Å, Ti–C 2.5 per nm² at 2.07–2.41 Å, Ti–Si 5.0 per nm² at 2.46–2.95 Å, Al–Si 8.7 per nm² at 2.50–2.71 Å", "structure": {"cell_A": [[3.076, 4.35, 0.0], [-12.305, 8.701, 0.0], [0.0, 0.0, 44.8]], "symbols": "Si C Si C Si C Si C Si C Si C Si C Si C Si C Si C Si C Si C Si C Si C Si C Si C Si C Si C Si C Si C Si C Si C Si C Si C Si C Si C Si C Si C Si C Si C Si C Si C Si C Si C Si C Si C Si C Si C Si C Si C Si C Si C Si C Si C Si C Si C Si C Si C Si C Si C Si C Si C Si C Si C Si C Si C Si C Si C Si C Si C Si C Si C Si C Si C Si C Si C Si C Si C Si C Si C Si C Si C Ti Al Al Al Ti Al Al Al Ti Al Al Al Ti Al Al Al Ti Al Al Al Ti Al Al Al Ti Al Al Al Ti Al Al Al Ti Al Al Al Ti Al Al Al Ti Al Al Al Ti Al Al Al Ti Al Al Al Ti Al Al Al Ti Al Al Al Ti Al Al Al Ti Al Al Al Ti Al Al Al", "substrate_atoms": 144, "positions_from_the_learned_potential_A": [[-7.69, 10.65, 7.47], [-9.23, 9.83, 7.23], [-9.23, 8.7, 8.7], [-10.77, 7.64, 8.74], [-7.69, 10.87, 10.31], [-9.23, 9.79, 10.28], [-9.23, 8.7, 11.82], [-10.77, 7.62, 11.83], [-7.69, 10.88, 13.36], [-9.23, 9.79, 13.36], [-9.23, 8.7, 14.9], [-10.77, 7.61, 14.9], [-7.69, 10.88, 16.44], [-9.23, 9.79, 16.44], [-9.23, 8.7, 17.97], [-10.77, 7.61, 17.97], [-7.69, 10.87, 19.51], [-9.23, 9.79, 19.51], [-9.24, 8.69, 21.03], [-7.7, 11.96, 21.04], [-7.7, 10.86, 22.6], [-9.24, 9.81, 22.56], [-9.25, 8.62, 23.99], [-7.72, 11.96, 24.07], [-4.62, 6.3, 7.47], [-6.15, 5.48, 7.23], [-6.15, 4.35, 8.7], [-4.62, 7.64, 8.74], [-4.62, 6.52, 10.31], [-6.15, 5.43, 10.28], [-6.15, 4.35, 11.82], [-4.62, 7.62, 11.83], [-4.61, 6.53, 13.36], [-6.15, 5.44, 13.36], [-6.15, 4.35, 14.9], [-4.61, 7.61, 14.9], [-4.61, 6.53, 16.44], [-6.15, 5.44, 16.44], [-6.15, 4.35, 17.97], [-4.61, 7.61, 17.97], [-4.61, 6.53, 19.51], [-6.15, 5.44, 19.5], [-6.15, 4.36, 21.04], [-4.6, 7.62, 21.05], [-4.6, 6.54, 22.61], [-6.14, 5.47, 22.56], [-6.14, 4.37, 24.05], [-4.6, 7.66, 24.09], [-7.69, 6.3, 7.47], [-6.15, 9.83, 7.23], [-6.15, 8.7, 8.7], [-7.69, 7.64, 8.74], [-7.69, 6.52, 10.31], [-6.15, 9.79, 10.28], [-6.15, 8.7, 11.82], [-7.69, 7.62, 11.83], [-7.69, 6.53, 13.36], [-6.15, 9.79, 13.36], [-6.15, 8.7, 14.9], [-7.69, 7.61, 14.9], [-7.69, 6.53, 16.44], [-6.15, 9.79, 16.44], [-6.15, 8.7, 17.97], [-7.69, 7.61, 17.97], [-7.69, 6.52, 19.5], [-6.15, 9.79, 19.51], [-6.16, 8.69, 21.03], [-7.7, 7.61, 21.03], [-7.7, 6.51, 22.57], [-6.17, 9.79, 22.56], [-6.19, 8.63, 24.03], [-7.72, 7.57, 24.06], [-1.54, 6.3, 7.47], [-3.08, 5.48, 7.23], [-3.08, 4.35, 8.7], [-4.62, 3.29, 8.74], [-1.54, 6.52, 10.31], [-3.08, 5.43, 10.28], [-3.08, 4.35, 11.82], [-4.62, 3.27, 11.83], [-1.54, 6.53, 13.36], [-3.08, 5.44, 13.36], [-3.08, 4.35, 14.9], [-1.54, 7.61, 14.9], [-1.54, 6.53, 16.44], [-3.08, 5.44, 16.44], [-3.08, 4.35, 17.97], [-1.54, 7.61, 17.97], [-1.54, 6.53, 19.52], [-3.07, 5.44, 19.51], [-3.07, 4.36, 21.04], [-4.61, 3.28, 21.07], [-1.53, 6.56, 22.62], [-3.05, 5.45, 22.58], [-3.03, 4.31, 24.07], [-4.62, 3.28, 24.18], [-10.77, 10.65, 7.47], [-0.0, 1.13, 7.23], [-0.0, 0.0, 8.7], [1.54, 3.29, 8.74], [-10.77, 10.87, 10.31], [-0.0, 1.08, 10.28], [-0.0, 0.0, 11.82], [1.54, 3.27, 11.83], [-10.77, 10.88, 13.36], [0.0, 1.09, 13.36], [-12.3, 8.7, 14.9], [1.54, 3.26, 14.9], [-10.77, 10.88, 16.44], [0.0, 1.09, 16.44], [-9.23, 13.05, 17.97], [1.54, 3.26, 17.97], [1.53, 2.17, 19.51], [-0.0, 1.09, 19.51], [-9.23, 13.04, 21.02], [1.53, 3.26, 21.06], [1.52, 2.17, 22.62], [-0.01, 1.09, 22.54], [-9.23, 13.02, 24.04], [1.49, 3.24, 24.15], [-1.54, 1.95, 7.47], [-0.0, 5.48, 7.23], [-0.0, 4.35, 8.7], [-1.54, 3.29, 8.74], [-1.54, 2.17, 10.31], [-0.0, 5.43, 10.28], [-0.0, 4.35, 11.82], [-1.54, 3.27, 11.83], [-1.54, 2.18, 13.36], [0.0, 5.44, 13.36], [0.0, 4.35, 14.9], [-1.54, 3.26, 14.9], [-1.54, 2.18, 16.44], [0.0, 5.44, 16.44], [0.0, 4.35, 17.97], [-1.54, 3.26, 17.97], [-1.54, 2.18, 19.51], [0.0, 5.44, 19.51], [0.0, 4.35, 21.03], [-1.54, 3.27, 21.06], [-1.52, 2.17, 22.6], [-0.0, 5.47, 22.55], [0.01, 4.33, 24.02], [-1.49, 3.19, 24.19], [-0.02, 5.21, 37.46], [-1.7, 3.14, 37.57], [-2.87, 5.64, 37.52], [-4.45, 3.41, 37.52], [-0.41, 2.23, 35.26], [1.15, 4.38, 35.2], [-3.22, 2.58, 35.24], [-1.69, 4.76, 35.24], [-1.79, 6.47, 32.95], [-3.33, 4.29, 32.95], [-0.51, 3.93, 32.95], [-2.05, 1.75, 32.95], [-2.16, 3.46, 30.66], [-0.62, 5.64, 30.66], [-0.88, 0.93, 30.66], [0.66, 3.1, 30.66], [0.53, 4.77, 28.37], [-1.0, 2.59, 28.39], [-2.32, 5.14, 28.44], [-3.81, 2.92, 28.31], [-4.13, 4.61, 26.23], [-2.35, 6.65, 25.9], [-2.65, 2.02, 25.89], [-1.32, 4.25, 26.21], [-8.22, 11.01, 37.46], [-9.91, 8.94, 37.57], [1.23, 2.74, 37.52], [-0.35, 0.51, 37.52], [-8.62, 8.03, 35.26], [-7.05, 10.18, 35.2], [-11.43, 8.38, 35.24], [-9.89, 10.56, 35.24], [2.31, 3.57, 32.95], [0.77, 1.39, 32.95], [-8.71, 9.73, 32.95], [-10.25, 7.55, 32.95], [-10.36, 9.26, 30.66], [-8.83, 11.44, 30.66], [-9.08, 6.73, 30.66], [-7.54, 8.9, 30.66], [-7.65, 10.64, 28.35], [-9.19, 8.47, 28.42], [-10.49, 10.99, 28.38], [-12.01, 8.82, 28.39], [0.13, 1.92, 26.02], [1.79, 3.98, 26.13], [-10.78, 7.99, 26.09], [-9.29, 10.15, 26.16], [-4.12, 8.11, 37.46], [-5.81, 6.04, 37.57], [-6.98, 8.54, 37.52], [-8.55, 6.31, 37.52], [-4.51, 5.13, 35.26], [-2.95, 7.28, 35.2], [-7.33, 5.48, 35.24], [-5.79, 7.66, 35.24], [-5.89, 9.37, 32.95], [-7.43, 7.19, 32.95], [-4.61, 6.83, 32.95], [-6.15, 4.65, 32.95], [-6.26, 6.36, 30.66], [-4.72, 8.54, 30.66], [-4.98, 3.83, 30.66], [-3.44, 6.0, 30.66], [-3.51, 7.71, 28.32], [-5.07, 5.53, 28.47], [-6.3, 8.1, 28.37], [-7.9, 5.97, 28.48], [-7.91, 7.81, 26.12], [-6.3, 9.9, 26.22], [-6.71, 5.27, 26.32], [-5.03, 7.23, 26.05]], "relaxed_positions_A": [[-7.69, 10.65, 7.47], [-9.23, 9.83, 7.23], [-9.23, 8.7, 8.7], [-10.77, 7.64, 8.74], [-7.69, 10.87, 10.31], [-9.23, 9.79, 10.28], [-9.23, 8.7, 11.82], [-10.77, 7.62, 11.83], [-7.69, 10.88, 13.36], [-9.23, 9.79, 13.36], [-9.23, 8.7, 14.9], [-10.77, 7.61, 14.9], [-7.69, 10.88, 16.44], [-9.23, 9.79, 16.44], [-9.23, 8.7, 17.97], [-10.77, 7.61, 17.97], [-7.69, 10.88, 19.51], [-9.23, 9.79, 19.51], [-9.23, 8.7, 21.04], [-7.69, 11.97, 21.05], [-7.7, 10.88, 22.6], [-9.24, 9.82, 22.58], [-9.25, 8.66, 24.03], [-7.71, 11.99, 24.06], [-4.62, 6.3, 7.47], [-6.15, 5.48, 7.23], [-6.15, 4.35, 8.7], [-4.62, 7.64, 8.74], [-4.62, 6.52, 10.31], [-6.15, 5.43, 10.28], [-6.15, 4.35, 11.82], [-4.62, 7.62, 11.83], [-4.61, 6.53, 13.36], [-6.15, 5.44, 13.36], [-6.15, 4.35, 14.9], [-4.61, 7.61, 14.9], [-4.61, 6.53, 16.44], [-6.15, 5.44, 16.44], [-6.15, 4.35, 17.97], [-4.61, 7.61, 17.97], [-4.61, 6.53, 19.51], [-6.15, 5.44, 19.51], [-6.15, 4.36, 21.05], [-4.61, 7.61, 21.05], [-4.61, 6.54, 22.61], [-6.15, 5.46, 22.58], [-6.16, 4.36, 24.08], [-4.63, 7.65, 24.09], [-7.69, 6.3, 7.47], [-6.15, 9.83, 7.23], [-6.15, 8.7, 8.7], [-7.69, 7.64, 8.74], [-7.69, 6.52, 10.31], [-6.15, 9.79, 10.28], [-6.15, 8.7, 11.82], [-7.69, 7.62, 11.83], [-7.69, 6.53, 13.36], [-6.15, 9.79, 13.36], [-6.15, 8.7, 14.9], [-7.69, 7.61, 14.9], [-7.69, 6.53, 16.44], [-6.15, 9.79, 16.44], [-6.15, 8.7, 17.97], [-7.69, 7.61, 17.97], [-7.7, 6.52, 19.51], [-6.16, 9.79, 19.51], [-6.16, 8.69, 21.04], [-7.7, 7.6, 21.04], [-7.71, 6.51, 22.58], [-6.18, 9.79, 22.57], [-6.2, 8.63, 24.05], [-7.73, 7.58, 24.05], [-1.54, 6.3, 7.47], [-3.08, 5.48, 7.23], [-3.08, 4.35, 8.7], [-4.62, 3.29, 8.74], [-1.54, 6.52, 10.31], [-3.08, 5.43, 10.28], [-3.08, 4.35, 11.82], [-4.62, 3.27, 11.83], [-1.54, 6.53, 13.36], [-3.08, 5.44, 13.36], [-3.08, 4.35, 14.9], [-1.54, 7.61, 14.9], [-1.54, 6.53, 16.44], [-3.08, 5.44, 16.44], [-3.08, 4.35, 17.97], [-1.54, 7.61, 17.97], [-1.54, 6.53, 19.52], [-3.07, 5.44, 19.51], [-3.07, 4.37, 21.05], [-4.61, 3.28, 21.07], [-1.52, 6.56, 22.63], [-3.06, 5.46, 22.59], [-3.02, 4.33, 24.06], [-4.62, 3.29, 24.2], [-10.77, 10.65, 7.47], [-0.0, 1.13, 7.23], [-0.0, 0.0, 8.7], [1.54, 3.29, 8.74], [-10.77, 10.87, 10.31], [-0.0, 1.08, 10.28], [-0.0, 0.0, 11.82], [1.54, 3.27, 11.83], [-10.77, 10.88, 13.36], [0.0, 1.09, 13.36], [-12.3, 8.7, 14.9], [1.54, 3.26, 14.9], [-10.77, 10.88, 16.44], [0.0, 1.09, 16.44], [-9.23, 13.05, 17.97], [1.54, 3.26, 17.97], [1.54, 2.18, 19.52], [-0.0, 1.09, 19.51], [-9.23, 13.05, 21.04], [1.54, 3.27, 21.07], [1.52, 2.19, 22.63], [-0.01, 1.11, 22.55], [-9.22, 13.08, 24.08], [1.51, 3.27, 24.16], [-1.54, 1.95, 7.47], [-0.0, 5.48, 7.23], [-0.0, 4.35, 8.7], [-1.54, 3.29, 8.74], [-1.54, 2.17, 10.31], [-0.0, 5.43, 10.28], [-0.0, 4.35, 11.82], [-1.54, 3.27, 11.83], [-1.54, 2.18, 13.36], [0.0, 5.44, 13.36], [0.0, 4.35, 14.9], [-1.54, 3.26, 14.9], [-1.54, 2.18, 16.44], [0.0, 5.44, 16.44], [0.0, 4.35, 17.97], [-1.54, 3.26, 17.97], [-1.53, 2.18, 19.52], [0.0, 5.45, 19.51], [0.01, 4.37, 21.05], [-1.53, 3.29, 21.07], [-1.51, 2.19, 22.61], [0.01, 5.49, 22.57], [0.04, 4.39, 24.06], [-1.47, 3.26, 24.17], [-0.02, 5.08, 37.52], [-1.7, 3.01, 37.63], [-2.87, 5.51, 37.58], [-4.45, 3.28, 37.57], [-0.41, 2.1, 35.32], [1.15, 4.25, 35.26], [-3.22, 2.46, 35.3], [-1.69, 4.63, 35.3], [-1.79, 6.34, 33.01], [-3.33, 4.16, 33.01], [-0.51, 3.8, 33.01], [-2.05, 1.63, 33.01], [-2.16, 3.34, 30.72], [-0.62, 5.51, 30.72], [-0.88, 0.8, 30.72], [0.66, 2.97, 30.72], [0.53, 4.61, 28.42], [-1.01, 2.44, 28.44], [-2.32, 5.03, 28.47], [-3.82, 2.79, 28.37], [-4.15, 4.49, 26.24], [-2.35, 6.53, 25.89], [-2.67, 1.82, 26.07], [-1.31, 4.08, 26.23], [-8.22, 10.88, 37.52], [-9.91, 8.81, 37.63], [1.23, 2.61, 37.58], [-0.35, 0.38, 37.57], [-8.62, 7.9, 35.32], [-7.05, 10.05, 35.26], [-11.43, 8.26, 35.3], [-9.89, 10.43, 35.3], [2.31, 3.44, 33.01], [0.77, 1.26, 33.01], [-8.71, 9.6, 33.01], [-10.25, 7.43, 33.01], [-10.36, 9.14, 30.72], [-8.83, 11.31, 30.72], [-9.08, 6.6, 30.72], [-7.54, 8.78, 30.72], [-7.65, 10.5, 28.41], [-9.18, 8.34, 28.44], [-10.49, 10.86, 28.45], [-12.01, 8.68, 28.43], [0.15, 1.79, 26.1], [1.82, 3.83, 26.16], [-10.77, 7.82, 26.1], [-9.3, 10.0, 26.25], [-4.12, 7.98, 37.52], [-5.8, 5.91, 37.63], [-6.98, 8.41, 37.58], [-8.55, 6.18, 37.57], [-4.51, 5.0, 35.32], [-2.95, 7.15, 35.26], [-7.32, 5.36, 35.3], [-5.79, 7.53, 35.3], [-5.89, 9.24, 33.01], [-7.43, 7.06, 33.01], [-4.61, 6.7, 33.01], [-6.15, 4.53, 33.01], [-6.26, 6.24, 30.72], [-4.72, 8.41, 30.72], [-4.98, 3.7, 30.72], [-3.44, 5.87, 30.72], [-3.5, 7.59, 28.33], [-5.06, 5.42, 28.51], [-6.31, 7.98, 28.41], [-7.91, 5.85, 28.55], [-7.92, 7.67, 26.11], [-6.3, 9.76, 26.3], [-6.7, 5.18, 26.38], [-5.02, 7.12, 26.03]], "largest_force_eV_per_A": 0.057}, "notes_on_the_results": {"warnings": ["Alone, the slab of SiC has states deep in its gap, as a face that isn't fully reconstructed does. Its bare levels, the dipole and the work may therefore be far from a real surface's, and so may the line-up where the crystals hardly bond."]}, "run_times": ["structure search with the learned potential PET-MAD and D3 (216 atoms): 954 s on 16 vCPUs (AMD EPYC).", "r²SCAN+rVV10 potentials and edges of a bulk crystal in our DFT code (2 atoms): 6 s on 16 vCPUs (Intel Xeon).", "HSE06 band edges of a bulk crystal in our DFT code (2 atoms): 8 s on 16 vCPUs (Intel Xeon).", "r²SCAN+rVV10 relaxation of a slab in our DFT code, 3 runs (72 to 216 atoms): 134 to 347 s each on 16 vCPUs (AMD EPYC, Intel Xeon).", "r²SCAN+rVV10 single point of a slab in our DFT code, 3 runs (72 to 216 atoms): 29 to 208 s each on 16 vCPUs (AMD EPYC)."]}